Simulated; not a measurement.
{"material": "amorphous Si₅₀La₄₁Mg₉ oxide", "family": "silicate, aluminate and oxynitride glasses", "design": {"Al": 0, "Mg": 9, "Sr": 0, "La": 41, "Y": 0, "Sc": 0, "Ta": 0, "Ti": 0, "nitrogen": 0}, "nominal_atomic_percent": {"Si": 18.48, "La": 15.16, "Mg": 3.33, "O": 63.03}, "method": "One small cell of this glass, which a learned potential quenched from the melt. r²SCAN in the DFT code relaxed the atoms without spin, in a cell whose volume the potential had set, and HSE06 was run on the result. A gap lies between a cell's highest filled and lowest empty levels at Γ, so tail and defect states count. The formation energy is from the elements' crystals and O₂ and N₂ molecules, with no correction. The quench is many orders of magnitude faster than any real melt's, and the glass has no hydrogen or pores, so a deposited film may be denser or lighter. This composition may crystallise or unmix when it is really melted.", "check_against_measurements": "None of these values has been checked against measurements.", "atoms_in_the_cell": {"La": 12, "Mg": 3, "O": 51, "Si": 15}, "shows_crystalline_order": false, "formation_energy_ev_per_atom": -3.274, "r2scan_gap_ev": 4.575, "hse06_gap_ev": 5.72, "relaxation": {"converged": true, "steps": 6, "energy_change_ev": -0.122, "largest_force_left_ev_per_angstrom": 0.043}, "structure_from_the_learned_potential": {"cubic_cell_side_angstrom": 10.524, "positions_angstrom": {"La": [[4.308, 4.406, 4.351], [7.036, 6.222, 6.695], [8.817, 1.782, 5.824], [2.389, 9.09, 9.987], [4.287, 8.142, 4.283], [9.22, 7.664, 0.883], [4.038, 2.944, 8.184], [0.941, 5.318, 9.335], [5.036, 5.721, 0.166], [2.177, 1.088, 3.836], [9.955, 8.729, 7.312], [10.047, 1.822, 0.974]], "Mg": [[3.234, 9.707, 6.799], [8.518, 4.034, 3.026], [6.272, 0.899, 2.952]], "O": [[0.992, 5.573, 1.782], [6.31, 6.523, 4.399], [6.603, 0.559, 6.132], [3.015, 7.865, 7.867], [8.317, 5.921, 2.598], [6.919, 9.513, 0.594], [2.912, 5.152, 8.122], [7.709, 6.064, 10.215], [7.747, 1.241, 10.193], [2.759, 6.363, 0.146], [8.85, 9.371, 9.49], [8.104, 0.755, 3.696], [5.101, 8.959, 6.433], [9.459, 6.568, 6.216], [5.507, 1.719, 1.097], [7.627, 8.604, 6.851], [3.292, 6.557, 2.784], [5.702, 3.09, 6.317], [6.734, 3.664, 10.055], [0.613, 2.169, 5.419], [6.24, 7.376, 1.871], [4.465, 8.47, 0.375], [5.212, 6.247, 8.329], [2.358, 3.752, 3.298], [1.412, 8.163, 1.459], [4.091, 1.021, 6.701], [9.766, 10.021, 5.186], [2.861, 3.404, 6.002], [5.878, 4.866, 2.44], [0.505, 5.396, 4.338], [0.822, 0.752, 9.96], [9.487, 3.975, 10.157], [0.248, 7.386, 9.32], [1.465, 2.429, 7.97], [10.343, 3.443, 2.648], [2.882, 1.362, 1.658], [5.331, 9.693, 2.682], [4.079, 6.239, 5.948], [0.379, 4.426, 6.743], [8.975, 8.907, 2.73], [7.791, 2.674, 1.805], [0.067, 0.476, 2.83], [8.082, 4.628, 7.976], [2.776, 9.656, 4.879], [3.847, 3.472, 0.072], [8.759, 4.214, 5.058], [3.78, 1.048, 9.676], [4.992, 1.734, 4.213], [1.566, 10.188, 7.774], [9.788, 0.927, 7.747], [6.413, 10.16, 8.559]], "Si": [[6.763, 6.172, 2.879], [6.423, 9.649, 6.995], [3.76, 6.45, 7.549], [8.096, 4.624, 9.575], [2.166, 6.745, 1.625], [0.754, 0.955, 8.361], [3.884, 1.887, 0.533], [9.362, 10.189, 3.607], [6.896, 2.375, 0.522], [9.976, 5.193, 5.574], [1.36, 3.134, 6.447], [0.967, 4.5, 3.045], [5.305, 1.589, 5.803], [7.507, 10.178, 9.753], [5.655, 8.843, 1.36]]}}, "structure_relaxed_by_dft": {"cubic_cell_side_angstrom": 10.524, "positions_angstrom": {"La": [[4.283, 4.425, 4.31], [7.015, 6.218, 6.694], [8.808, 1.798, 5.861], [2.391, 9.078, 9.993], [4.271, 8.137, 4.313], [9.24, 7.647, 0.896], [4.066, 2.947, 8.166], [0.934, 5.338, 9.318], [5.021, 5.735, 0.191], [2.187, 1.055, 3.849], [9.969, 8.743, 7.285], [10.023, 1.785, 1.009]], "Mg": [[3.255, 9.721, 6.826], [8.551, 4.058, 3.007], [6.271, 0.891, 2.944]], "O": [[0.947, 5.626, 1.786], [6.289, 6.464, 4.388], [6.606, 0.537, 6.109], [3.027, 7.862, 7.887], [8.32, 5.935, 2.595], [6.921, 9.51, 0.602], [2.906, 5.161, 8.134], [7.707, 6.052, 10.167], [7.753, 1.235, 10.232], [2.727, 6.412, 0.147], [8.879, 9.383, 9.537], [8.11, 0.803, 3.702], [5.107, 8.94, 6.483], [9.475, 6.545, 6.237], [5.506, 1.734, 1.109], [7.647, 8.6, 6.879], [3.263, 6.577, 2.778], [5.72, 3.074, 6.293], [6.703, 3.645, 10.042], [0.608, 2.164, 5.403], [6.241, 7.359, 1.862], [4.481, 8.463, 0.391], [5.216, 6.228, 8.347], [2.371, 3.779, 3.229], [1.385, 8.2, 1.465], [4.099, 1.027, 6.688], [9.728, 10.025, 5.198], [2.856, 3.427, 5.98], [5.874, 4.866, 2.412], [0.523, 5.371, 4.35], [0.835, 0.793, 9.966], [9.466, 3.966, 10.117], [0.259, 7.41, 9.305], [1.503, 2.405, 7.941], [10.354, 3.458, 2.612], [2.901, 1.34, 1.657], [5.352, 9.675, 2.707], [4.101, 6.223, 5.971], [0.356, 4.397, 6.76], [8.94, 8.957, 2.7], [7.785, 2.694, 1.812], [0.077, 0.465, 2.856], [8.006, 4.567, 7.94], [2.774, 9.638, 4.902], [3.837, 3.477, 0.071], [8.771, 4.203, 5.041], [3.795, 1.055, 9.664], [4.992, 1.715, 4.203], [1.571, 10.172, 7.801], [9.809, 0.909, 7.744], [6.444, 10.182, 8.56]], "Si": [[6.761, 6.159, 2.872], [6.434, 9.648, 7.007], [3.768, 6.445, 7.566], [8.072, 4.599, 9.543], [2.136, 6.781, 1.632], [0.773, 0.954, 8.368], [3.879, 1.894, 0.524], [9.343, 10.209, 3.62], [6.887, 2.389, 0.534], [9.983, 5.175, 5.574], [1.361, 3.13, 6.431], [0.967, 4.517, 3.023], [5.315, 1.58, 5.786], [7.521, 10.179, 9.769], [5.67, 8.836, 1.375]]}}, "run_times": ["a learned potential's quench at 7 K/ps in LAMMPS, 4 melts to a run, 4 runs (397 to 403 atoms): 4,002 to 4,030 s each on 4 vCPUs (AMD EPYC).", "a learned potential's quench of 6 small cells in LAMMPS (81 atoms): 322 s on 4 vCPUs (AMD EPYC).", "r²SCAN relaxation, 6 runs (78 to 81 atoms): 43 to 91 s each on 16 vCPUs (Intel Xeon).", "r²SCAN single point, 6 runs (78 to 81 atoms): 7 to 26 s each on 16 vCPUs (Intel Xeon).", "HSE06 single point, 6 runs (78 to 81 atoms): 20 to 28 s each on 16 vCPUs (Intel Xeon)."]}